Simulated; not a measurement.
{"material": "P6₁ In₂Se₃(10-10) on Fm-3m AgBr(110)", "family": "junctions of semiconductors and insulators", "design": {"substrate": "AgBr", "film": "In2Se3", "fit": 1}, "method": "One abrupt interface between two stoichiometric slabs in vacuum, at 0 K, with the film strained to the substrate. Indices are on the axes of each space group's standard setting. Each crystal was relaxed beforehand in r²SCAN+rVV10 in VASP. The learned potential PET-MAD ranked its faces and endings, and with D3 chose the arrangement, and but for magnetic metals and some other magnets set the film's thinning and inner displacements and each slab's far face, which DFT holds as they are. r²SCAN+rVV10 in our DFT code (PAW, 480 eV, dipole correction) relaxed up to 6 Å on each side of the interface, and the same atoms of each slab alone, for up to three pairs of endings. The values are those of the pair with the highest work of separation less the cost of its two cuts, which is the potential's less what the bare slabs gain in DFT. Band edges are those of the unstrained bulk crystals in HSE06, plus any spin–orbit shift from r²SCAN in VASP, lined up by the atoms' potentials in each slab's middle, and followed to the interface along any field there.", "check_against_measurements": {"summary": "The valence offsets were compared with published measurements on 103 pairs, whatever face was measured, and the conduction offsets on 40, many of them derived from measured gaps. They were 0.91 and 0.93 eV off (root mean square). Half of the valence offsets were within 0.38 eV, but 19 missed by over 1 eV, and the worst by 3.9 eV. Sorted afterwards, those with a face that is said to be made neutral by a partly filled plane, or with a warning of a field, did no better than predicting no change, and those with a gap of over 6 eV were about 1.2 eV off. The work and the dipole are unchecked. About a fifth of the library was added after this comparison: most of its magnets, ordered alloys and semimetals, every crystal of over 24 atoms, and those with Pr, Nd or a noble gas.", "properties": {"valence offset": {"bar": "missed, with a mean error in a change of 0.92 eV, against a bar of 0.35 and 1.76 for predicting no change", "least_change_taken_as_resolved": "0.95 eV"}, "conduction offset": {"bar": "missed, with a mean error in a change of 0.70 eV, against a bar of 0.35 and 1.42 for predicting no change", "least_change_taken_as_resolved": "0.95 eV"}}}, "known_limit": "Our DFT code often warns that a k-mesh, which is shifted off Γ, lacks the crystal's symmetry. For 107 bulk crystals with that warning, the HSE06 gaps were within 0.1 eV of VASP's. Its effect on the slabs is untested.", "warnings": ["Only those faces of In₂Se₃ that have small cells were tried, so it may have one of lower energy.", "Nothing tests how far the two crystals would react in time, or whether this interface could be grown. Other faces, endings or oxygen contents can give very different values."], "caution": "Some of these results are doubtful; see the notes after them.", "substrate": {"formula": "AgBr", "space_group": "Fm-3m", "lattice_lengths_A": [5.74, 5.74, 5.74], "face": "(110)", "cells_in_the_ending": 1, "outer_planes_before_relaxing": "AgBr, AgBr at 2.0 Å", "on_the_relaxed_bare_face": "each element's outermost atom lies at a depth of 0.0 Å for Br and 1.0 Å for Ag", "hse06_gap_eV": 1.94, "r2scan_rvv10_gap_without_spin_orbit_coupling_eV": 1.24, "spin_orbit_coupling_included": true, "bare_ionisation_energy_eV": 6.54, "bare_electron_affinity_eV": 4.6}, "film": {"formula": "In2Se3", "space_group": "P6_1", "lattice_lengths_A": [7.203, 7.203, 19.316], "face": "(10-10)", "cells_in_the_ending": 1, "outer_planes_before_relaxing": "In₂Se₄, In₂Se₂ at 0.4 Å, Se₃ at 2.0 Å, In₄Se at 2.3 Å", "on_the_relaxed_bare_face": "each element's outermost atom lies at a depth of 0.0 Å for Se and 1.0 Å for In", "note": "The lattice lengths are the unstrained crystal's, and the bare levels the strained film's.", "hse06_gap_eV": 1.86, "r2scan_rvv10_gap_without_spin_orbit_coupling_eV": 1.48, "spin_orbit_coupling_included": true, "bare_ionisation_energy_eV": 6.31, "bare_electron_affinity_eV": 4.44}, "fit": "1 cell of In₂Se₃(10-10) on 6 of AgBr(110), with [1-210] along [1-1-2], in 139.8 Å² and 252 atoms; the film is strained by +2.9% and −2.4% in the plane and +0.3% along its normal", "values": {"valence_offset_eV": 0.09, "conduction_offset_eV": 0.01, "work_of_separation_J_per_m2": 0.58, "shortest_distance_across_A": 2.52, "interface_dipole_eV": -0.14, "alignment": "between types I and II, as the two conduction edges are nearly level"}, "standard_errors": {}, "definitions": {"valence_offset_eV": "The film's valence edge less the substrate's.", "conduction_offset_eV": "The film's conduction edge less the substrate's.", "work_of_separation_J_per_m2": "The energy to part the interface into two relaxed slabs, with the film still strained.", "shortest_distance_across_A": "The shortest distance between an atom of the substrate and one of the film.", "interface_dipole_eV": "How far joining raises the film's levels against the substrate's, from where a common vacuum level puts them."}, "search": ["the learned potential PET-MAD, with D3's dispersion, relaxed 32 placings of 2 pairs of endings, and has a work of separation of 0.58 J/m² for this one", "AgBr ends, before relaxing and in one cell of its face, in AgBr, AgBr at 2.0 Å", "In₂Se₃ ends, before relaxing and in one cell of its face, in In₂Se₄, In₂Se₂ at 0.4 Å, Se₃ at 2.0 Å, In₄Se at 2.3 Å", "In₂Se₃ is chiral, and the search may have laid it in either hand"], "other_endings": ["in the same DFT with In₂Se₃ ending in Se₂, In₂Se at 0.5 Å, In₂Se₂ at 2.3 Å, In₂Se₄ at 2.6 Å (the cut goes through a plane of Se₃, and leaves it partly filled, with Se₂), which ranks 0.08 J/m² behind: valence offset −0.36 eV, conduction offset −0.44 eV, dipole −0.81 eV and work of separation 0.56 J/m², with a bare ionisation energy of 6.10 eV for In₂Se₃ and Se–Ag nearest across (its joined cell's furthest atom, of Ag, moved 3.35 Å; less sure, for a rearranged joined cell, a rearranged bare slab and the start of a reaction or of mixing)"], "bonding": "shortest distance across 2.52 Å (Se–Ag, the film's atom first); contacts within 1.17 times their covalent radii and 0.7 Å of both atoms' shortest: Se–Ag 5.0 per nm² at 2.52–2.87 Å, In–Br 2.1 per nm² at 2.62–2.73 Å", "structure": {"cell_A": [[4.059, 5.74, 0.0], [-16.234, 11.479, 0.0], [0.0, 0.0, 60.48]], "symbols": "Ag Br Ag Br Ag Br Ag Br Ag Br Ag Br Ag Br Ag Br Ag Br Ag Br Ag Br Ag Br Ag Br Ag Br Ag Br Ag Br Ag Br Ag Br Ag Br Ag Br Ag Br Ag Br Ag Br Ag Br Ag Br Ag Br Ag Br Ag Br Ag Br Ag Br Ag Br Ag Br Ag Br Ag Br Ag Br Ag Br Ag Br Ag Br Ag Br Ag Br Ag Br Ag Br Ag Br Ag Br Ag Br Ag Br Ag Br Ag Br Ag Br Ag Br Ag Br Ag Br Ag Br Ag Br Ag Br Ag Br Ag Br Ag Br Ag Br Ag Br Ag Br Ag Br Ag Br Ag Br Ag Br Ag Br Se Se Se In Se In In In Se Se Se Se Se In In In In Se Se Se Se Se In In In Se In Se Se Se Se Se Se In Se In In In Se Se Se Se Se In In In In Se Se Se Se Se In In In Se In Se Se Se Se Se Se In Se In In In Se Se Se Se Se In In In In Se Se Se Se Se In In In Se In Se Se Se Se Se Se In Se In In In Se Se Se Se Se In In In In Se Se Se Se Se In In In Se In Se Se Se", "substrate_atoms": 132, "positions_from_the_learned_potential_A": [[-12.18, 11.5, 7.39], [-12.17, 14.37, 6.99], [-10.14, 14.36, 8.93], [-14.21, 11.5, 9.24], [-12.18, 11.49, 11.26], [-12.17, 14.36, 11.14], [-10.15, 14.35, 13.22], [-10.15, 11.48, 13.22], [-12.18, 17.22, 15.25], [-12.18, 14.35, 15.25], [-10.15, 14.35, 17.28], [-10.15, 11.48, 17.28], [-12.18, 11.48, 19.31], [-12.18, 14.35, 19.31], [-10.15, 14.35, 21.34], [-10.15, 11.48, 21.34], [-12.07, 11.49, 23.41], [-12.23, 14.37, 23.35], [-10.03, 14.47, 25.6], [-10.14, 11.74, 25.52], [-11.01, 11.33, 28.21], [-12.23, 14.29, 27.44], [-8.12, 5.76, 7.39], [-8.11, 8.63, 6.99], [-6.08, 8.62, 8.93], [-6.09, 11.5, 9.24], [-8.12, 5.75, 11.26], [-8.11, 8.62, 11.14], [-6.09, 8.61, 13.22], [-6.09, 5.74, 13.22], [-8.12, 11.48, 15.25], [-8.12, 8.61, 15.25], [-6.09, 8.61, 17.28], [-6.09, 5.74, 17.28], [-4.06, 11.48, 19.31], [-8.12, 8.61, 19.31], [-6.09, 8.61, 21.34], [-6.09, 5.74, 21.34], [-8.12, 5.79, 23.34], [-8.09, 8.64, 23.22], [-6.05, 8.69, 25.3], [-6.1, 5.78, 25.4], [-8.21, 6.16, 27.3], [-8.26, 8.88, 26.87], [-8.12, 11.5, 7.39], [-12.17, 8.63, 6.99], [-10.14, 8.62, 8.93], [-10.15, 11.5, 9.24], [-8.12, 11.49, 11.26], [-12.17, 8.62, 11.14], [-10.15, 8.61, 13.22], [-6.09, 11.48, 13.22], [-12.18, 11.48, 15.25], [-8.12, 14.35, 15.25], [-10.15, 8.61, 17.28], [-6.09, 11.48, 17.28], [-8.12, 11.48, 19.31], [-8.12, 14.35, 19.31], [-10.15, 8.61, 21.34], [-6.09, 11.48, 21.34], [-8.22, 11.44, 23.44], [-8.13, 14.31, 23.27], [-10.45, 8.89, 25.3], [-6.09, 11.63, 25.3], [-7.79, 11.79, 27.51], [-12.06, 8.74, 27.61], [-4.06, 5.76, 7.39], [-4.05, 8.63, 6.99], [-2.02, 8.62, 8.93], [-6.09, 5.76, 9.24], [-4.06, 5.75, 11.26], [-4.05, 8.62, 11.14], [-2.03, 8.61, 13.22], [-2.03, 5.74, 13.22], [-4.06, 11.48, 15.25], [-4.06, 8.61, 15.25], [-2.03, 8.61, 17.28], [-2.03, 5.74, 17.28], [-4.06, 5.74, 19.31], [-4.06, 8.61, 19.31], [-2.03, 8.61, 21.34], [-2.03, 5.74, 21.34], [-3.99, 5.68, 23.44], [-3.95, 8.58, 23.52], [-2.0, 8.55, 25.54], [-2.03, 5.57, 25.65], [-4.0, 6.82, 26.99], [-4.83, 9.23, 27.94], [-0.0, 0.02, 7.39], [0.01, 2.89, 6.99], [-14.19, 14.36, 8.93], [2.03, 5.76, 9.24], [-0.0, 0.01, 11.26], [0.0, 2.88, 11.14], [2.03, 2.87, 13.22], [-14.21, 11.48, 13.22], [0.0, 5.74, 15.25], [0.0, 2.87, 15.25], [2.03, 2.87, 17.28], [-14.21, 11.48, 17.28], [0.0, 0.0, 19.31], [0.0, 2.87, 19.31], [-14.21, 14.35, 21.34], [-14.21, 11.48, 21.34], [-12.16, 17.18, 23.48], [-0.04, 2.84, 23.41], [-14.23, 14.21, 25.49], [-14.08, 11.39, 25.26], [-10.62, 16.06, 28.28], [0.07, 1.84, 27.44], [-0.0, 5.76, 7.39], [-4.05, 2.89, 6.99], [-2.02, 2.88, 8.93], [-2.03, 5.76, 9.24], [-0.0, 5.75, 11.26], [-4.05, 2.88, 11.14], [-2.03, 2.87, 13.22], [2.03, 5.74, 13.22], [-4.06, 5.74, 15.25], [0.0, 8.61, 15.25], [-2.03, 2.87, 17.28], [2.03, 5.74, 17.28], [0.0, 5.74, 19.31], [0.0, 8.61, 19.31], [-2.03, 2.87, 21.34], [2.03, 5.74, 21.34], [-0.16, 5.7, 23.39], [-0.02, 8.61, 23.5], [-1.84, 2.81, 25.63], [1.82, 5.77, 25.3], [1.74, 4.76, 27.65], [-0.88, 9.07, 27.97], [-10.73, 13.2, 52.99], [-2.27, 9.94, 52.93], [0.31, 6.0, 53.06], [2.57, 5.04, 52.5], [-11.35, 8.93, 52.86], [-13.84, 9.9, 52.51], [-4.32, 11.18, 52.17], [-8.27, 12.21, 52.29], [-15.54, 11.58, 53.49], [-6.58, 10.47, 53.13], [-2.52, 3.27, 51.21], [-3.34, 6.97, 50.97], [-14.07, 14.47, 50.95], [-1.09, 5.45, 50.95], [-4.77, 4.73, 50.95], [-11.71, 12.96, 50.56], [-10.79, 9.54, 50.39], [-7.63, 7.34, 50.62], [-13.17, 10.82, 50.1], [-9.2, 11.49, 49.95], [-0.33, 0.92, 49.02], [-5.55, 9.71, 48.81], [-2.88, 2.26, 48.82], [2.6, 4.33, 48.74], [-3.33, 8.23, 48.69], [0.03, 5.67, 48.61], [-8.82, 6.46, 48.57], [-7.07, 13.53, 48.49], [-11.09, 14.46, 48.52], [-5.27, 3.94, 48.5], [-12.64, 10.74, 46.74], [-4.17, 6.94, 46.6], [-1.97, 3.42, 46.61], [0.08, 1.73, 46.59], [-8.47, 10.9, 46.55], [-12.08, 13.23, 46.5], [-6.3, 8.88, 46.38], [-10.26, 9.02, 46.34], [2.08, 3.38, 46.35], [-8.14, 7.07, 46.15], [-0.64, 6.21, 44.91], [-5.43, 4.23, 44.7], [-16.14, 11.54, 44.64], [-3.33, 2.62, 44.54], [-2.97, 7.88, 44.5], [-13.55, 10.11, 44.38], [-8.74, 12.2, 44.36], [-5.17, 9.85, 44.25], [-10.94, 13.65, 44.19], [-11.22, 8.47, 43.99], [1.68, 3.8, 42.75], [-7.63, 6.85, 42.54], [-0.87, 5.15, 42.55], [0.6, 1.46, 42.5], [-5.4, 5.42, 42.38], [-2.03, 2.83, 42.34], [-6.74, 9.28, 42.3], [-9.0, 10.65, 42.29], [-13.11, 11.57, 42.28], [-3.27, 6.81, 42.14], [-10.61, 13.61, 40.48], [-2.14, 9.81, 40.34], [0.06, 6.29, 40.35], [2.11, 4.6, 40.33], [-10.5, 8.03, 40.29], [-14.11, 10.36, 40.24], [-8.33, 6.01, 40.12], [-8.23, 11.89, 40.08], [0.05, 0.51, 40.09], [-6.11, 9.94, 39.89], [-2.67, 3.34, 38.65], [-3.4, 7.1, 38.44], [-14.11, 14.41, 38.39], [-1.3, 5.49, 38.28], [-5.0, 5.01, 38.24], [-11.52, 12.98, 38.12], [-10.77, 9.33, 38.11], [-7.19, 6.98, 37.99], [-12.97, 10.78, 37.93], [-9.19, 11.34, 37.73], [-0.35, 0.93, 36.49], [-5.6, 9.72, 36.28], [-2.9, 2.28, 36.29], [2.63, 4.33, 36.25], [-3.37, 8.29, 36.13], [-0.0, 5.7, 36.08], [-8.77, 6.41, 36.05], [-6.97, 13.52, 36.03], [-11.08, 14.44, 36.02], [-5.3, 3.94, 35.88], [-12.6, 10.8, 34.23], [-4.29, 6.92, 34.13], [-1.98, 3.34, 34.1], [0.13, 1.72, 34.1], [-8.4, 10.94, 34.02], [-12.03, 13.28, 33.94], [-6.35, 8.87, 33.89], [-10.25, 9.1, 33.85], [2.09, 3.42, 33.81], [-8.21, 7.09, 33.61], [-0.91, 6.18, 32.71], [-5.45, 4.15, 32.17], [-16.0, 11.64, 32.08], [0.62, 8.16, 32.17], [-3.11, 7.88, 32.02], [-13.48, 10.23, 31.84], [-8.6, 12.27, 31.82], [-5.21, 9.7, 31.68], [-10.83, 13.71, 31.66], [-11.15, 8.6, 31.45], [1.46, 4.39, 30.11], [-7.53, 6.5, 29.8], [-1.07, 4.93, 30.45], [0.82, 1.84, 30.11], [-5.33, 5.17, 29.8], [-2.02, 2.56, 30.05], [-6.84, 8.97, 29.78], [-8.74, 10.76, 29.71], [-13.21, 11.75, 29.72], [-3.09, 6.54, 29.63]], "relaxed_positions_A": [[-12.18, 11.5, 7.39], [-12.17, 14.37, 6.99], [-10.14, 14.36, 8.93], [-14.21, 11.5, 9.24], [-12.18, 11.49, 11.26], [-12.17, 14.36, 11.14], [-10.15, 14.35, 13.22], [-10.15, 11.48, 13.22], [-12.18, 17.22, 15.25], [-12.18, 14.35, 15.25], [-10.15, 14.35, 17.28], [-10.15, 11.48, 17.28], [-12.18, 11.48, 19.31], [-12.18, 14.35, 19.31], [-10.15, 14.35, 21.34], [-10.15, 11.48, 21.34], [-12.09, 11.51, 23.37], [-12.22, 14.38, 23.36], [-10.06, 14.46, 25.56], [-10.13, 11.72, 25.53], [-10.99, 11.34, 28.2], [-12.22, 14.27, 27.45], [-8.12, 5.76, 7.39], [-8.11, 8.63, 6.99], [-6.08, 8.62, 8.93], [-6.09, 11.5, 9.24], [-8.12, 5.75, 11.26], [-8.11, 8.62, 11.14], [-6.09, 8.61, 13.22], [-6.09, 5.74, 13.22], [-8.12, 11.48, 15.25], [-8.12, 8.61, 15.25], [-6.09, 8.61, 17.28], [-6.09, 5.74, 17.28], [-4.06, 11.48, 19.31], [-8.12, 8.61, 19.31], [-6.09, 8.61, 21.34], [-6.09, 5.74, 21.34], [-8.12, 5.78, 23.31], [-8.09, 8.64, 23.24], [-6.04, 8.71, 25.28], [-6.13, 5.77, 25.42], [-8.26, 6.15, 27.3], [-8.22, 8.87, 26.9], [-8.12, 11.5, 7.39], [-12.17, 8.63, 6.99], [-10.14, 8.62, 8.93], [-10.15, 11.5, 9.24], [-8.12, 11.49, 11.26], [-12.17, 8.62, 11.14], [-10.15, 8.61, 13.22], [-6.09, 11.48, 13.22], [-12.18, 11.48, 15.25], [-8.12, 14.35, 15.25], [-10.15, 8.61, 17.28], [-6.09, 11.48, 17.28], [-8.12, 11.48, 19.31], [-8.12, 14.35, 19.31], [-10.15, 8.61, 21.34], [-6.09, 11.48, 21.34], [-8.21, 11.45, 23.41], [-8.14, 14.31, 23.29], [-10.43, 8.88, 25.3], [-6.09, 11.62, 25.3], [-7.82, 11.81, 27.48], [-12.05, 8.75, 27.6], [-4.06, 5.76, 7.39], [-4.05, 8.63, 6.99], [-2.02, 8.62, 8.93], [-6.09, 5.76, 9.24], [-4.06, 5.75, 11.26], [-4.05, 8.62, 11.14], [-2.03, 8.61, 13.22], [-2.03, 5.74, 13.22], [-4.06, 11.48, 15.25], [-4.06, 8.61, 15.25], [-2.03, 8.61, 17.28], [-2.03, 5.74, 17.28], [-4.06, 5.74, 19.31], [-4.06, 8.61, 19.31], [-2.03, 8.61, 21.34], [-2.03, 5.74, 21.34], [-4.0, 5.68, 23.42], [-3.95, 8.56, 23.54], [-2.0, 8.59, 25.52], [-2.03, 5.59, 25.66], [-4.01, 6.85, 26.9], [-4.79, 9.2, 27.97], [-0.0, 0.02, 7.39], [0.01, 2.89, 6.99], [-14.19, 14.36, 8.93], [2.03, 5.76, 9.24], [-0.0, 0.01, 11.26], [0.0, 2.88, 11.14], [2.03, 2.87, 13.22], [-14.21, 11.48, 13.22], [0.0, 5.74, 15.25], [0.0, 2.87, 15.25], [2.03, 2.87, 17.28], [-14.21, 11.48, 17.28], [0.0, 0.0, 19.31], [0.0, 2.87, 19.31], [-14.21, 14.35, 21.34], [-14.21, 11.48, 21.34], [-12.14, 17.19, 23.46], [-0.05, 2.86, 23.44], [-14.21, 14.23, 25.44], [-14.07, 11.41, 25.26], [-10.56, 16.09, 28.15], [0.08, 1.85, 27.45], [-0.0, 5.76, 7.39], [-4.05, 2.89, 6.99], [-2.02, 2.88, 8.93], [-2.03, 5.76, 9.24], [-0.0, 5.75, 11.26], [-4.05, 2.88, 11.14], [-2.03, 2.87, 13.22], [2.03, 5.74, 13.22], [-4.06, 5.74, 15.25], [0.0, 8.61, 15.25], [-2.03, 2.87, 17.28], [2.03, 5.74, 17.28], [0.0, 5.74, 19.31], [0.0, 8.61, 19.31], [-2.03, 2.87, 21.34], [2.03, 5.74, 21.34], [-0.1, 5.71, 23.34], [-0.02, 8.61, 23.5], [-1.92, 2.83, 25.6], [1.83, 5.8, 25.31], [1.78, 4.72, 27.64], [-0.85, 9.05, 27.96], [-10.72, 13.2, 52.98], [-2.27, 9.94, 52.92], [0.31, 6.0, 53.05], [2.57, 5.04, 52.49], [-11.35, 8.92, 52.86], [-13.83, 9.9, 52.5], [-4.32, 11.18, 52.16], [-8.26, 12.2, 52.28], [-15.53, 11.58, 53.48], [-6.57, 10.47, 53.13], [-2.52, 3.26, 51.2], [-3.33, 6.96, 50.96], [-14.06, 14.47, 50.95], [-1.08, 5.45, 50.94], [-4.77, 4.73, 50.94], [-11.7, 12.96, 50.55], [-10.78, 9.54, 50.38], [-7.63, 7.34, 50.61], [-13.16, 10.82, 50.09], [-9.19, 11.49, 49.94], [-0.32, 0.92, 49.01], [-5.55, 9.71, 48.8], [-2.88, 2.26, 48.81], [2.61, 4.32, 48.73], [-3.33, 8.23, 48.68], [0.04, 5.66, 48.61], [-8.82, 6.45, 48.56], [-7.07, 13.53, 48.48], [-11.09, 14.45, 48.51], [-5.26, 3.94, 48.49], [-12.63, 10.74, 46.73], [-4.17, 6.93, 46.59], [-1.96, 3.42, 46.6], [0.09, 1.73, 46.58], [-8.47, 10.9, 46.55], [-12.07, 13.22, 46.49], [-6.3, 8.88, 46.37], [-10.26, 9.02, 46.33], [2.08, 3.38, 46.34], [-8.14, 7.07, 46.14], [-0.63, 6.21, 44.9], [-5.43, 4.23, 44.69], [-16.14, 11.54, 44.64], [-3.33, 2.62, 44.53], [-2.96, 7.87, 44.49], [-13.55, 10.11, 44.37], [-8.73, 12.2, 44.36], [-5.16, 9.84, 44.24], [-10.93, 13.65, 44.18], [-11.22, 8.47, 43.98], [1.69, 3.8, 42.74], [-7.62, 6.85, 42.53], [-0.86, 5.14, 42.54], [0.6, 1.46, 42.5], [-5.4, 5.42, 42.38], [-2.03, 2.83, 42.33], [-6.73, 9.28, 42.3], [-8.99, 10.65, 42.28], [-13.1, 11.57, 42.27], [-3.26, 6.81, 42.13], [-10.6, 13.61, 40.47], [-2.14, 9.8, 40.34], [0.07, 6.28, 40.34], [2.11, 4.6, 40.33], [-10.5, 8.03, 40.29], [-14.1, 10.35, 40.23], [-8.33, 6.01, 40.12], [-8.23, 11.89, 40.07], [0.05, 0.51, 40.08], [-6.11, 9.94, 39.88], [-2.66, 3.34, 38.65], [-3.4, 7.1, 38.43], [-14.11, 14.41, 38.38], [-1.3, 5.49, 38.27], [-4.99, 5.0, 38.24], [-11.52, 12.98, 38.11], [-10.76, 9.33, 38.1], [-7.19, 6.97, 37.98], [-12.96, 10.78, 37.92], [-9.19, 11.34, 37.72], [-0.34, 0.93, 36.48], [-5.6, 9.72, 36.27], [-2.89, 2.27, 36.29], [2.63, 4.33, 36.24], [-3.37, 8.29, 36.12], [0.0, 5.7, 36.08], [-8.76, 6.41, 36.04], [-6.96, 13.52, 36.03], [-11.07, 14.44, 36.02], [-5.29, 3.94, 35.87], [-12.6, 10.79, 34.22], [-4.27, 6.92, 34.12], [-1.99, 3.35, 34.09], [0.11, 1.72, 34.07], [-8.4, 10.93, 34.03], [-12.04, 13.28, 33.93], [-6.34, 8.86, 33.87], [-10.25, 9.1, 33.83], [2.09, 3.42, 33.81], [-8.2, 7.07, 33.6], [-0.91, 6.18, 32.7], [-5.45, 4.15, 32.15], [-16.0, 11.64, 32.05], [0.61, 8.15, 32.15], [-3.11, 7.88, 31.98], [-13.48, 10.23, 31.82], [-8.59, 12.27, 31.83], [-5.23, 9.67, 31.65], [-10.83, 13.71, 31.65], [-11.13, 8.6, 31.43], [1.45, 4.4, 30.11], [-7.52, 6.48, 29.79], [-1.08, 4.92, 30.44], [0.83, 1.84, 30.07], [-5.32, 5.17, 29.77], [-2.02, 2.55, 30.05], [-6.87, 8.96, 29.72], [-8.74, 10.79, 29.71], [-13.2, 11.75, 29.71], [-3.08, 6.54, 29.6]], "largest_force_eV_per_A": 0.057}, "notes_on_the_results": {"warnings": ["The joined cell has rearranged, moving an atom of Ag in AgBr by 2.1 Å, and another search could end elsewhere.", "The crystals have begun to react or mix, and the values include that. These atoms have lost at least half of their shortest bonds to their own crystal, and are bonded to the other: 1 Br of AgBr (from Ag to In).", "Alone, the slab of AgBr has rearranged, moving an atom of Ag by 2.7 Å. Its bare levels are that slab's, and the work is measured against it."]}, "run_times": ["structure search with the learned potential PET-MAD and D3 (252 atoms): 740 s on 16 vCPUs (AMD EPYC).", "r²SCAN+rVV10 potentials and edges of a bulk crystal in our DFT code, 2 runs (2 to 30 atoms): 5 to 32 s each on 16 vCPUs (AMD EPYC).", "HSE06 band edges of a bulk crystal in our DFT code (2 atoms): 5 s on 16 vCPUs (AMD EPYC).", "HSE06 band edges of a bulk crystal in our DFT code (30 atoms): 81 s on 60 vCPUs (Intel Xeon).", "r²SCAN+rVV10 relaxation of a slab in our DFT code, 5 runs (120 to 252 atoms): 149 to 1,441 s each on 16 vCPUs (AMD EPYC, Intel Xeon).", "r²SCAN+rVV10 single point of a slab in our DFT code, 2 runs (252 atoms): 385 to 423 s each on 60 vCPUs (AMD EPYC, Intel Xeon).", "r²SCAN+rVV10 single point of a slab in our DFT code, 3 runs (120 to 132 atoms): 244 to 377 s each on 16 vCPUs (AMD EPYC)."]}